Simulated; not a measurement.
{"material": "Pm-3m TmMg(110) on Pnma Ca₂GeO₄(010)", "family": "metals on semiconductors and insulators", "design": {"substrate": "Ca2GeO4", "film": "TmMg", "fit": 1}, "method": "One abrupt interface between two stoichiometric slabs in vacuum, at 0 K, with the film strained to the substrate. Indices are on the axes of each space group's standard setting. Each crystal was relaxed beforehand in r²SCAN+rVV10 in VASP. The learned potential PET-MAD ranked its faces and endings, and with D3 chose the arrangement, and but for magnetic metals and some other magnets set the film's thinning and inner displacements and each slab's far face, which DFT holds as they are. r²SCAN+rVV10 in our DFT code (PAW, 480 eV, dipole correction) relaxed up to 6 Å on each side of the interface, and the same atoms of each slab alone, for up to three pairs of endings. The values are those of the pair with the highest work of separation less the cost of its two cuts, which is the potential's less what the bare slabs gain in DFT. Band edges are those of the unstrained bulk crystals in HSE06, plus any spin–orbit shift from r²SCAN in VASP, lined up by the atoms' potentials in each slab's middle, and followed to the interface along any field there.", "check_against_measurements": {"summary": "The barriers were compared with published measurements on 249 pairs, whatever face was measured and with a pair's two barriers related by its measured gap, and were 0.45 eV off for electrons and 0.53 for holes (root mean square), with the largest misses on wide gaps. Their differences between two substrates under one metal beat predicting none, though for electrons only narrowly without the gaps of over 5 eV, but those between two metals on one substrate didn't: they were 0.44 eV off against 0.38, though 70% of those measured at 0.2 eV or more had the right sign. The works were compared with those of 62 pairs, mostly from liquid drops on ceramics or glass and then raised by 28% (the median by which the solid metals' calculated surface energies exceed their liquids' measured surface tensions), and were 0.76 J/m² too high on average, most of all on nitrides, SiC and diamond, and their differences were worse than predicting none (1.04 against 0.54 J/m²). The dipole is unchecked. Where two metals' barriers were calculated to differ by 0.65 eV or more, the measured difference was typically a third of that, so a ranking of metals is the calculation's, and may not hold in real contacts. The 25 electron barriers that were calculated at 0.6 eV or less, with 1.5 eV or more for holes, were 0.5 eV too low on average. About a fifth of the library was added after this comparison: most of its magnets, ordered alloys and semimetals, every crystal of over 24 atoms, and those with Pr, Nd or a noble gas. Eleven electron barriers with those metals, seven of them Cr's, were then 0.77 eV off, or 0.43 without Cr on BN, which was 2.2 eV too low. Three more were stopped unfinished.", "properties": {"electron barrier": {"bar": "missed, with an error in a change of substrate of 0.63 eV, against a bar of 0.40 and 1.31 for predicting no change", "least_change_taken_as_resolved": "0.65 eV"}, "hole barrier": {"bar": "missed, with an error in a change of substrate of 0.80 eV, against a bar of 0.40 and 1.71 for predicting no change", "least_change_taken_as_resolved": "0.8 eV"}}, "failed": {"a barrier's change between two metals on one substrate": "an error of 0.44 eV, against a bar of 0.40 and 0.38 for predicting no change", "work of separation": "an error in a change of 1.04 J/m², against a bar of 0.45 and 0.54 for predicting no change"}}, "known_limit": "Against measurements of liquid metals on crystals with a gap, this method's works of separation did worse than predicting no change. They are those of ideal, clean faces, and can be many times the measured ones, above all on diamond, SiC and nitrides. Where our DFT code holds a lanthanide's 4f shell in the core, it uses pslibrary's PAW files with an added f projector. That projector was set by agreement with VASP, so a repeat in VASP isn't wholly independent.", "warnings": ["The 4f electrons of Tm are held in the core, as for a trivalent atom, by pslibrary's PAW files with an added f projector that was set by agreement with VASP.", "Only those faces of Ca₂GeO₄ that have small cells were tried, so it may have one of lower energy.", "Nothing tests how far the two crystals would react in time, or whether this interface could be grown. Other faces, endings or oxygen contents can give very different values."], "caution": "Some of these results are doubtful; see the notes after them.", "substrate": {"formula": "Ca2GeO4", "space_group": "Pnma", "lattice_lengths_A": [11.354, 6.769, 5.237], "face": "(010)", "cells_in_the_ending": 1, "outer_planes_before_relaxing": "CaO₂, Ca₂Ge₂O₄ at 1.7 Å (the cut goes through a plane of Ca₂O₄, and leaves it partly filled, with CaO₂)", "on_the_relaxed_bare_face": "each element's outermost atom lies at a depth of 0.0 Å for O, 0.0 Å for Ca and 1.4 Å for Ge", "hse06_gap_eV": 5.45, "r2scan_rvv10_gap_without_spin_orbit_coupling_eV": 4.23, "spin_orbit_coupling_included": true, "bare_ionisation_energy_eV": 6.72, "bare_electron_affinity_eV": 1.27}, "film": {"formula": "TmMg", "space_group": "Pm-3m", "lattice_lengths_A": [3.736, 3.736, 3.736], "face": "(110)", "cells_in_the_ending": 1, "outer_planes_before_relaxing": "TmMg, TmMg at 2.6 Å", "on_the_relaxed_bare_face": "each element's outermost atom lies at a depth of 0.0 Å for Mg and 0.3 Å for Tm", "note": "The lattice lengths are the unstrained crystal's, and the bare levels the strained film's.", "bare_work_function_eV": 3.87}, "fit": "3 cells of TmMg(110) on 1 of Ca₂GeO₄(010), with [1-10] along [001], in 59.5 Å² and 114 atoms; the film is strained by +1.3% and −0.9% in the plane and −0.4% along its normal", "values": {"electron_barrier_eV": 0.31, "hole_barrier_eV": 5.14, "work_of_separation_J_per_m2": 1.34, "shortest_distance_across_A": 2.13, "interface_dipole_eV": 2.29}, "standard_errors": {"electron_barrier_eV": 0.2, "hole_barrier_eV": 0.2, "interface_dipole_eV": 0.2}, "definitions": {"electron_barrier_eV": "The substrate's conduction edge less the Fermi level.", "hole_barrier_eV": "The Fermi level less the substrate's valence edge.", "work_of_separation_J_per_m2": "The energy to part the interface into two relaxed slabs, with the film still strained.", "shortest_distance_across_A": "The shortest distance between an atom of the substrate and one of the film.", "interface_dipole_eV": "How far joining raises the film's levels against the substrate's, from where a common vacuum level puts them.", "standard_errors": "Rough allowances for tied endings, a field in a slab, charge in r²SCAN's bands or a semimetal's gap on the k-mesh. They aren't statistical, and leave out the method's own error."}, "search": ["the learned potential PET-MAD, with D3's dispersion, relaxed 32 placings, and has a work of separation of 1.33 J/m² for this one", "Ca₂GeO₄ ends, before relaxing and in one cell of its face, in CaO₂, Ca₂Ge₂O₄ at 1.7 Å (the cut goes through a plane of Ca₂O₄, and leaves it partly filled, with CaO₂)", "TmMg ends, before relaxing and in one cell of its face, in TmMg, TmMg at 2.6 Å", "the potential has no spin, and was given Y in place of Tm"], "other_endings": [], "bonding": "shortest distance across 2.13 Å (Tm–O, the film's atom first); contacts within 1.17 times their covalent radii and 0.7 Å of both atoms' shortest: Tm–O 6.7 per nm² at 2.13–2.38 Å, Mg–O 1.7 per nm² at 2.17 Å, Mg–Ca 1.7 per nm² at 2.88 Å, Tm–Ca 1.7 per nm² at 4.10 Å", "structure": {"cell_A": [[5.237, 0.0, 0.0], [0.0, 11.354, 0.0], [0.0, 0.0, 46.08]], "symbols": "Ca O O Ca Ca Ge Ge O O O O O O Ca Ca O O Ca Ca Ge Ge O O O O O O Ca Ca O O Ca Ca Ge Ge O O O O O O Ca Ca O O Ca Ca Ge Ge O O O O O O Ca Ca O O Ca Ca Ge Ge O O O O O O Ca Ca O O Ca Ca Ge Ge O O O O O O Ca Tm Mg Tm Mg Tm Mg Tm Mg Tm Mg Tm Mg Tm Mg Tm Mg Tm Mg Tm Mg Tm Mg Tm Mg Tm Mg Tm Mg Tm Mg", "substrate_atoms": 84, "positions_from_the_learned_potential_A": [[4.99, 0.56, 6.77], [4.71, 2.89, 7.18], [3.81, 9.83, 6.72], [2.7, 2.63, 8.54], [5.11, 8.16, 8.15], [5.04, 4.38, 8.14], [2.89, 10.29, 8.13], [3.56, 0.56, 8.4], [4.4, 6.03, 7.93], [1.52, 4.49, 8.3], [1.13, 10.41, 8.02], [3.62, 9.38, 9.47], [4.14, 3.94, 9.66], [2.71, 5.81, 9.63], [5.2, 11.23, 9.93], [1.4, 1.78, 10.18], [1.08, 7.64, 10.1], [2.65, 8.81, 11.56], [5.23, 3.23, 11.53], [0.38, 6.78, 11.49], [2.24, 1.06, 11.55], [1.51, 10.79, 11.56], [1.18, 5.2, 11.47], [3.87, 6.77, 11.5], [3.98, 1.03, 11.53], [1.13, 7.54, 12.92], [1.49, 1.86, 12.92], [0.0, 0.0, 13.22], [2.62, 5.68, 13.22], [4.11, 3.81, 13.51], [3.75, 9.49, 13.51], [2.58, 2.51, 14.91], [0.04, 8.18, 14.91], [4.88, 4.58, 14.91], [2.98, 10.26, 14.91], [3.73, 0.53, 14.91], [4.13, 6.2, 14.91], [1.39, 4.62, 14.91], [1.23, 10.3, 14.91], [3.75, 9.49, 16.31], [4.11, 3.81, 16.31], [2.62, 5.68, 16.6], [0.0, 0.0, 16.6], [1.49, 1.86, 16.89], [1.13, 7.54, 16.89], [2.66, 8.85, 18.29], [5.2, 3.17, 18.29], [0.36, 6.77, 18.29], [2.26, 1.09, 18.29], [1.51, 10.83, 18.29], [1.11, 5.15, 18.29], [3.85, 6.73, 18.29], [4.0, 1.05, 18.29], [1.13, 7.54, 19.69], [1.49, 1.86, 19.69], [0.0, 0.0, 19.98], [2.62, 5.68, 19.98], [4.11, 3.81, 20.28], [3.75, 9.49, 20.28], [2.6, 2.46, 21.63], [0.04, 8.19, 21.58], [4.89, 4.56, 21.65], [3.0, 10.26, 21.69], [3.78, 0.51, 21.76], [4.18, 6.19, 21.67], [1.4, 4.57, 21.67], [1.25, 10.31, 21.74], [3.73, 9.5, 23.13], [4.11, 3.8, 23.06], [2.61, 5.71, 23.24], [0.02, 11.26, 23.48], [1.57, 1.78, 23.76], [1.14, 7.58, 23.55], [2.6, 8.89, 25.06], [0.0, 3.13, 24.92], [0.3, 6.77, 24.87], [2.33, 1.09, 25.2], [1.44, 10.89, 25.37], [1.05, 5.15, 24.9], [3.8, 6.79, 24.95], [4.09, 0.98, 25.29], [1.08, 7.52, 26.28], [1.53, 1.98, 26.55], [2.62, 5.59, 26.5], [0.14, 0.49, 39.23], [2.76, 2.38, 39.36], [2.76, 0.49, 36.69], [0.15, 2.38, 36.62], [0.14, 0.49, 33.97], [2.76, 2.38, 33.97], [2.78, 0.5, 31.18], [0.17, 2.19, 31.21], [0.16, 0.32, 27.27], [2.77, 2.29, 28.32], [0.14, 4.27, 39.23], [2.76, 6.16, 39.36], [2.76, 4.27, 36.69], [0.15, 6.16, 36.62], [0.14, 4.27, 33.97], [2.76, 6.16, 33.97], [2.76, 4.12, 31.38], [0.15, 6.23, 31.26], [0.08, 4.17, 28.84], [2.84, 6.23, 29.29], [0.14, 8.06, 39.23], [2.76, 9.95, 39.36], [2.76, 8.05, 36.69], [0.15, 9.95, 36.62], [0.14, 8.05, 33.97], [2.76, 9.95, 33.97], [2.77, 8.2, 31.45], [0.16, 10.04, 30.88], [0.25, 7.9, 28.27], [2.88, 9.85, 28.66]], "relaxed_positions_A": [[4.99, 0.56, 6.77], [4.71, 2.89, 7.18], [3.81, 9.83, 6.72], [2.7, 2.63, 8.54], [5.11, 8.16, 8.15], [5.04, 4.38, 8.14], [2.89, 10.29, 8.13], [3.56, 0.56, 8.4], [4.4, 6.03, 7.93], [1.52, 4.49, 8.3], [1.13, 10.41, 8.02], [3.62, 9.38, 9.47], [4.14, 3.94, 9.66], [2.71, 5.81, 9.63], [5.2, 11.23, 9.93], [1.4, 1.78, 10.18], [1.08, 7.64, 10.1], [2.65, 8.81, 11.56], [5.23, 3.23, 11.53], [0.38, 6.78, 11.49], [2.24, 1.06, 11.55], [1.51, 10.79, 11.56], [1.18, 5.2, 11.47], [3.87, 6.77, 11.5], [3.98, 1.03, 11.53], [1.13, 7.54, 12.92], [1.49, 1.86, 12.92], [0.0, 0.0, 13.22], [2.62, 5.68, 13.22], [4.11, 3.81, 13.51], [3.75, 9.49, 13.51], [2.58, 2.51, 14.91], [0.04, 8.18, 14.91], [4.88, 4.58, 14.91], [2.98, 10.26, 14.91], [3.73, 0.53, 14.91], [4.13, 6.2, 14.91], [1.39, 4.62, 14.91], [1.23, 10.3, 14.91], [3.75, 9.49, 16.31], [4.11, 3.81, 16.31], [2.62, 5.68, 16.6], [0.0, 0.0, 16.6], [1.49, 1.86, 16.89], [1.13, 7.54, 16.89], [2.66, 8.85, 18.29], [5.2, 3.17, 18.29], [0.36, 6.77, 18.29], [2.26, 1.09, 18.29], [1.51, 10.83, 18.29], [1.11, 5.15, 18.29], [3.85, 6.73, 18.29], [4.0, 1.05, 18.29], [1.13, 7.54, 19.69], [1.49, 1.86, 19.69], [0.0, 0.0, 19.98], [2.62, 5.68, 19.98], [4.11, 3.81, 20.28], [3.75, 9.49, 20.28], [2.6, 2.47, 21.69], [0.03, 8.19, 21.63], [4.89, 4.57, 21.66], [2.99, 10.27, 21.69], [3.78, 0.51, 21.72], [4.16, 6.19, 21.65], [1.4, 4.58, 21.65], [1.25, 10.32, 21.7], [3.72, 9.49, 23.1], [4.12, 3.79, 23.05], [2.61, 5.7, 23.27], [0.03, 11.26, 23.49], [1.6, 1.77, 23.75], [1.13, 7.56, 23.57], [2.61, 8.88, 25.07], [0.03, 3.13, 24.95], [0.3, 6.74, 24.91], [2.35, 1.06, 25.21], [1.42, 10.88, 25.34], [1.07, 5.14, 24.9], [3.8, 6.77, 24.92], [4.11, 0.93, 25.25], [1.1, 7.51, 26.29], [1.52, 1.91, 26.56], [2.64, 5.57, 26.53], [0.15, 0.55, 39.18], [2.77, 2.45, 39.3], [2.77, 0.55, 36.63], [0.16, 2.45, 36.56], [0.15, 0.55, 33.91], [2.77, 2.44, 33.91], [2.74, 0.54, 31.22], [0.11, 2.26, 31.21], [0.14, 0.27, 27.15], [2.75, 2.35, 28.29], [0.15, 4.34, 39.18], [2.77, 6.23, 39.3], [2.77, 4.34, 36.63], [0.16, 6.23, 36.56], [0.15, 4.34, 33.91], [2.77, 6.23, 33.91], [2.71, 4.17, 31.31], [0.11, 6.31, 31.28], [0.03, 4.31, 28.88], [2.88, 6.38, 29.27], [0.15, 8.12, 39.18], [2.77, 10.02, 39.3], [2.77, 8.12, 36.63], [0.16, 10.02, 36.56], [0.15, 8.12, 33.91], [2.77, 10.01, 33.91], [2.74, 8.26, 31.49], [0.12, 10.07, 30.89], [0.27, 7.94, 28.21], [2.92, 9.88, 28.66]], "largest_force_eV_per_A": 0.046}, "notes_on_the_results": {"warnings": ["Ca₂GeO₄'s bare levels, and so the dipole, are those of its partly filled plane, and may be far from a real surface's. So may the line-up, where the crystals hardly bond.", "The Fermi level has reached r²SCAN's own conduction band, whose carriers hold it back, so the barriers are less sure. The edges are read just behind the relaxed atoms.", "The joined cell has rearranged, moving an atom of Tm in TmMg by 1.5 Å, and another search could end elsewhere."]}, "run_times": ["structure search with the learned potential PET-MAD and D3 (114 atoms): 241 s on 16 vCPUs (AMD EPYC).", "r²SCAN+rVV10 potentials and edges of a bulk crystal in our DFT code (28 atoms): 8 s on 16 vCPUs (AMD EPYC).", "HSE06 band edges of a bulk crystal in our DFT code (28 atoms): 22 s on 60 vCPUs (AMD EPYC).", "r²SCAN+rVV10 relaxation of a slab in our DFT code, 3 runs (30 to 114 atoms): 74 to 462 s each on 16 vCPUs (AMD EPYC, Intel Xeon).", "r²SCAN+rVV10 single point of a slab in our DFT code, 3 runs (30 to 114 atoms): 70 to 498 s each on 16 vCPUs (AMD EPYC, Intel Xeon)."]}